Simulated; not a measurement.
{"material": "P4/mmm NbRu(101) on R-3m RbLaSe₂(10-14)", "family": "metals on semiconductors and insulators", "design": {"substrate": "RbLaSe2", "film": "NbRu", "fit": 1}, "method": "One abrupt interface between two stoichiometric slabs in vacuum, at 0 K, with the film strained to the substrate. Indices are on the axes of each space group's standard setting. Each crystal was relaxed beforehand in r²SCAN+rVV10 in VASP. The learned potential PET-MAD ranked its faces and endings, and with D3 chose the arrangement, and but for magnetic metals and some other magnets set the film's thinning and inner displacements and each slab's far face, which DFT holds as they are. r²SCAN+rVV10 in our DFT code (PAW, 480 eV, dipole correction) relaxed up to 6 Å on each side of the interface, and the same atoms of each slab alone, for up to three pairs of endings. The values are those of the pair with the highest work of separation less the cost of its two cuts, which is the potential's less what the bare slabs gain in DFT. Band edges are those of the unstrained bulk crystals in HSE06, plus any spin–orbit shift from r²SCAN in VASP, lined up by the atoms' potentials in each slab's middle, and followed to the interface along any field there.", "check_against_measurements": {"summary": "The barriers were compared with published measurements on 249 pairs, whatever face was measured and with a pair's two barriers related by its measured gap, and were 0.45 eV off for electrons and 0.53 for holes (root mean square), with the largest misses on wide gaps. Their differences between two substrates under one metal beat predicting none, though for electrons only narrowly without the gaps of over 5 eV, but those between two metals on one substrate didn't: they were 0.44 eV off against 0.38, though 70% of those measured at 0.2 eV or more had the right sign. The works were compared with those of 62 pairs, mostly from liquid drops on ceramics or glass and then raised by 28% (the median by which the solid metals' calculated surface energies exceed their liquids' measured surface tensions), and were 0.76 J/m² too high on average, most of all on nitrides, SiC and diamond, and their differences were worse than predicting none (1.04 against 0.54 J/m²). The dipole is unchecked. Where two metals' barriers were calculated to differ by 0.65 eV or more, the measured difference was typically a third of that, so a ranking of metals is the calculation's, and may not hold in real contacts. The 25 electron barriers that were calculated at 0.6 eV or less, with 1.5 eV or more for holes, were 0.5 eV too low on average. About a fifth of the library was added after this comparison: most of its magnets, ordered alloys and semimetals, every crystal of over 24 atoms, and those with Pr, Nd or a noble gas. Eleven electron barriers with those metals, seven of them Cr's, were then 0.77 eV off, or 0.43 without Cr on BN, which was 2.2 eV too low. Three more were stopped unfinished.", "properties": {"electron barrier": {"bar": "missed, with an error in a change of substrate of 0.63 eV, against a bar of 0.40 and 1.31 for predicting no change", "least_change_taken_as_resolved": "0.65 eV"}, "hole barrier": {"bar": "missed, with an error in a change of substrate of 0.80 eV, against a bar of 0.40 and 1.71 for predicting no change", "least_change_taken_as_resolved": "0.8 eV"}}, "failed": {"a barrier's change between two metals on one substrate": "an error of 0.44 eV, against a bar of 0.40 and 0.38 for predicting no change", "work of separation": "an error in a change of 1.04 J/m², against a bar of 0.45 and 0.54 for predicting no change"}}, "known_limit": "Against measurements of liquid metals on crystals with a gap, this method's works of separation did worse than predicting no change. They are those of ideal, clean faces, and can be many times the measured ones, above all on diamond, SiC and nitrides. Our DFT code often warns that a k-mesh, which is shifted off Γ, lacks the crystal's symmetry. For 107 bulk crystals with that warning, the HSE06 gaps were within 0.1 eV of VASP's. Its effect on the slabs is untested.", "warnings": ["Nothing tests how far the two crystals would react in time, or whether this interface could be grown. Other faces, endings or oxygen contents can give very different values."], "substrate": {"formula": "RbLaSe2", "space_group": "R-3m", "lattice_lengths_A": [4.443, 4.443, 23.658], "face": "(10-14)", "cells_in_the_ending": 1, "outer_planes_before_relaxing": "RbLaSe, Se at 0.4 Å", "on_the_relaxed_bare_face": "each element's outermost atom lies at a depth of 0.0 Å for Se, 0.0 Å for Rb and 0.3 Å for La", "hse06_gap_eV": 2.87, "r2scan_rvv10_gap_without_spin_orbit_coupling_eV": 2.58, "spin_orbit_coupling_included": true, "bare_ionisation_energy_eV": 5.04, "bare_electron_affinity_eV": 2.17}, "film": {"formula": "NbRu", "space_group": "P4/mmm", "lattice_lengths_A": [3.039, 3.039, 3.399], "face": "(101)", "cells_in_the_ending": 1, "outer_planes_before_relaxing": "NbRu, NbRu at 2.3 Å", "on_the_relaxed_bare_face": "each element's outermost atom lies at a depth of 0.0 Å for Nb and 0.3 Å for Ru", "note": "The lattice lengths are the unstrained crystal's, and the bare levels the strained film's.", "bare_work_function_eV": 4.42}, "fit": "3 cells of NbRu(101) on 1 of RbLaSe₂(10-14), with [10-1] along [1-210], in 41.8 Å² and 60 atoms; the film is strained by +3.2% and −2.5% in the plane and −0.2% along its normal", "values": {"electron_barrier_eV": 0.81, "hole_barrier_eV": 2.06, "work_of_separation_J_per_m2": 1.52, "shortest_distance_across_A": 2.72, "interface_dipole_eV": 1.44}, "standard_errors": {}, "definitions": {"electron_barrier_eV": "The substrate's conduction edge less the Fermi level.", "hole_barrier_eV": "The Fermi level less the substrate's valence edge.", "work_of_separation_J_per_m2": "The energy to part the interface into two relaxed slabs, with the film still strained.", "shortest_distance_across_A": "The shortest distance between an atom of the substrate and one of the film.", "interface_dipole_eV": "How far joining raises the film's levels against the substrate's, from where a common vacuum level puts them."}, "search": ["the learned potential PET-MAD, with D3's dispersion, relaxed 32 placings, and has a work of separation of 1.74 J/m² for this one", "RbLaSe₂ ends, before relaxing and in one cell of its face, in RbLaSe, Se at 0.4 Å", "NbRu ends, before relaxing and in one cell of its face, in NbRu, NbRu at 2.3 Å"], "other_endings": [], "bonding": "shortest distance across 2.72 Å (Nb–Se, the film's atom first); contacts within 1.17 times their covalent radii and 0.7 Å of both atoms' shortest: Nb–Se 7.2 per nm² at 2.72–2.92 Å, Ru–La 2.4 per nm² at 2.99 Å, Ru–Rb 2.4 per nm² at 3.37 Å", "structure": {"cell_A": [[4.443, 0.0, 0.0], [0.0, 9.408, 0.0], [0.0, 0.0, 44.8]], "symbols": "Se Rb La Se Se Rb La Se Se Rb La Se Se Rb La Se Se Rb La Se Se Rb La Se Nb Ru Nb Ru Nb Ru Nb Ru Nb Ru Nb Ru Nb Ru Nb Ru Nb Ru Nb Ru Nb Ru Nb Ru Nb Ru Nb Ru Nb Ru Nb Ru Nb Ru Nb Ru", "substrate_atoms": 24, "positions_from_the_learned_potential_A": [[0.0, 1.65, 7.23], [2.22, 8.34, 7.31], [2.22, 3.54, 7.61], [4.44, 5.63, 7.62], [2.22, 3.69, 10.51], [4.44, 1.02, 10.62], [4.44, 5.77, 10.61], [2.21, 7.8, 10.8], [4.44, 5.76, 13.65], [2.22, 3.11, 13.84], [2.22, 7.82, 13.84], [4.44, 0.46, 14.04], [2.22, 7.86, 16.87], [4.44, 5.21, 17.07], [4.44, 0.51, 17.07], [2.22, 2.56, 17.26], [0.0, 0.55, 20.06], [2.23, 7.26, 20.3], [2.22, 2.6, 20.24], [0.0, 4.64, 20.55], [2.23, 2.47, 23.3], [0.01, 9.32, 23.25], [0.0, 4.53, 23.65], [2.25, 6.77, 23.96], [0.04, 8.58, 37.57], [2.28, 0.74, 37.35], [2.26, 8.58, 35.28], [0.05, 0.74, 35.33], [0.01, 8.58, 33.04], [2.23, 0.74, 33.04], [2.21, 8.58, 30.83], [4.43, 0.75, 30.76], [4.43, 8.58, 28.54], [2.21, 0.76, 28.55], [2.2, 8.56, 26.2], [4.43, 0.71, 26.51], [0.04, 2.31, 37.57], [2.28, 3.88, 37.35], [2.26, 2.31, 35.28], [0.05, 3.88, 35.33], [0.01, 2.31, 33.04], [2.23, 3.88, 33.04], [2.21, 2.31, 30.83], [4.43, 3.85, 30.78], [4.43, 2.3, 28.48], [2.21, 3.84, 28.56], [2.21, 2.29, 25.98], [4.43, 3.87, 26.46], [0.04, 5.44, 37.57], [2.28, 7.01, 37.35], [2.26, 5.45, 35.28], [0.05, 7.01, 35.33], [0.01, 5.44, 33.04], [2.23, 7.01, 33.04], [2.21, 5.44, 30.83], [4.43, 7.02, 30.79], [4.43, 5.45, 28.58], [2.2, 7.03, 28.55], [2.2, 5.46, 26.29], [4.42, 7.0, 26.54]], "relaxed_positions_A": [[0.0, 1.65, 7.23], [2.22, 8.34, 7.31], [2.22, 3.54, 7.61], [4.44, 5.63, 7.62], [2.22, 3.69, 10.51], [4.44, 1.02, 10.62], [4.44, 5.77, 10.61], [2.21, 7.8, 10.8], [4.44, 5.76, 13.65], [2.22, 3.11, 13.84], [2.22, 7.82, 13.84], [4.44, 0.46, 14.04], [2.22, 7.86, 16.87], [4.44, 5.21, 17.07], [4.44, 0.51, 17.07], [2.22, 2.56, 17.26], [-0.01, 0.56, 20.05], [2.21, 7.29, 20.31], [2.21, 2.62, 20.29], [-0.01, 4.65, 20.53], [2.2, 2.52, 23.34], [-0.02, 9.33, 23.25], [-0.02, 4.63, 23.62], [2.21, 6.79, 23.84], [0.58, 8.56, 37.64], [2.82, 0.73, 37.42], [2.81, 8.57, 35.35], [0.59, 0.73, 35.41], [0.55, 8.56, 33.11], [2.77, 0.72, 33.11], [2.23, 8.58, 30.95], [4.43, 0.74, 30.69], [4.4, 8.58, 28.59], [2.18, 0.73, 28.56], [2.2, 8.49, 26.22], [4.42, 0.7, 26.54], [0.58, 2.29, 37.64], [2.82, 3.86, 37.42], [2.81, 2.29, 35.35], [0.59, 3.86, 35.41], [0.55, 2.29, 33.11], [2.77, 3.86, 33.11], [2.23, 2.29, 30.93], [4.43, 3.84, 30.7], [4.4, 2.28, 28.53], [2.18, 3.83, 28.57], [2.19, 2.28, 26.05], [4.41, 3.89, 26.51], [0.58, 5.43, 37.64], [2.82, 7.0, 37.42], [2.81, 5.43, 35.35], [0.59, 7.0, 35.41], [0.55, 5.43, 33.11], [2.77, 7.0, 33.11], [2.23, 5.42, 30.95], [4.43, 7.0, 30.71], [4.4, 5.42, 28.63], [2.18, 7.0, 28.62], [2.2, 5.47, 26.29], [4.44, 6.98, 26.63]], "largest_force_eV_per_A": 0.05}, "run_times": ["structure search with the learned potential PET-MAD and D3 (60 atoms): 121 s on 16 vCPUs (AMD EPYC).", "r²SCAN+rVV10 potentials and edges of a bulk crystal in our DFT code (4 atoms): 5 s on 16 vCPUs (AMD EPYC).", "HSE06 band edges of a bulk crystal in our DFT code (4 atoms): 10 s on 16 vCPUs (AMD EPYC).", "r²SCAN+rVV10 relaxation of a slab in our DFT code, 3 runs (24 to 60 atoms): 41 to 230 s each on 16 vCPUs (AMD EPYC).", "r²SCAN+rVV10 single point of a slab in our DFT code, 3 runs (24 to 60 atoms): 31 to 149 s each on 16 vCPUs (AMD EPYC, Intel Xeon)."]}